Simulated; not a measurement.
{"formula": "Sc6NiP2", "space_group": "P-62m", "property": "Bader charges", "method": {"name": "r²SCAN, with Bader's analysis of the density", "program": "our DFT code", "known_error": "In our tests on over 100 crystals, our DFT code's and VASP's mean charges of an element differed by 0.01 e in the median, and by about 0.3 e at most, in perchlorates, where our DFT code's match a calculation with all the electrons."}, "notes": ["Sites are numbered by element in the order of the structure's list, and are given only where an element's atoms differ by 0.05 e or more.", "A Bader charge is not an oxidation state: in a salt it's usually smaller, and in an alloy it also counts how the atoms share the space.", "Our own script averages the atoms' charges, and gives any maximum of the density on a bond between two like atoms of a non-metal or metalloid to those atoms.", "Electrons between the atoms, as in an electride, count as an atom's unless the density has a maximum there.", "The remaining notes are on the crystal's structure and ground state.", "r²SCAN can give a metal moments that are too large, or that the real one lacks, and can choose the wrong order."], "values": {"mean_charges_e": {"Sc": 1.27, "Ni": -3.13, "P": -2.26}, "charges_of_unlike_sites_e": {"Sc1": 1.3, "Sc2": 1.25}, "mean_basin_volumes_Å3": {"Sc": 13.2, "Ni": 31.4, "P": 29.6}}, "structure": {"cell": {"a": 7.233, "c": 3.749}, "sites": [["Sc", "3f", 0.4125, 0, 0], ["Sc", "3g", 0.7502, 0, 0.5], ["Ni", "1a", 0, 0, 0], ["P", "2d", "1/3", "2/3", 0.5]], "relaxed_in": "r²SCAN", "starting_structure": "a guess, made by putting other elements into a structure that a learned potential had relaxed, and scaling its cell"}, "ground_state": {"method": "r²SCAN", "program": "our DFT code", "energy_above_hull_meV_per_atom": 38, "magnetic_order": "ferromagnetic"}, "run_times": {"this_property": ["Our DFT code, r²SCAN single point with Bader charges (9 atoms, 624 k-points, spin-polarised): 99 s on 4 vCPUs (AMD EPYC)."]}}